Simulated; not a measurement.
{"series": "Adsorption of AlCl3 on β-Si₃N₄(0001)", "what_changes": "how the surface is ended", "about": "These values are gathered from the members' own records, and the series may have further members that aren't given here. A pair of members is compared in the methods that have both. The methods disagree on it if two put it in opposite orders, each by more than any stated margin, and it's otherwise too close to tell if one is within that margin. Signs are counted likewise. A percentage is null where the mean size is within the margin. Agreement between methods doesn't show that they're right.", "quantities": [{"quantity": "adsorption energy, in eV", "methods_and_checks": ["Plane-wave PAW DFT, with one adsorbate in a periodic slab's cell. A learned potential proposed the poses, r²SCAN+rVV10 relaxed the best, and the other functionals took its lowest structure, which they relaxed again on metals and left as it was elsewhere, so another form may be lower in them. Each value is for the lowest structure found in which the adsorbate stays whole, counted from the clean slab and the free adsorbate, and is negative for binding. A member that reacted in every start, or in effect in its lowest structure, is missing. Reactions weren't searched for and no barrier was calculated, so a member with no remark on a lower product may be only metastable too. Members can also differ in their cell, as each one's coverage shows, and unlike surfaces in their slab's thickness and in how fully they're ended."], "members": [{"member": "bare β-Si₃N₄(0001)", "note": "0.7 per nm²; Al bonded to the surface's N at 1.79 Å; counted from a metastable form of the clean slab; counted from the monomer, though its vapour can be largely dimers; the search also met a lower product of a reaction, at -5.77 eV in r²SCAN+rVV10; its class is unchecked against measurements", "r²SCAN+rVV10": -4.21, "rev-vdW-DF2": -3.83, "RPBE-D3": -3.63, "HSE06-D3": -4.51, "ωB97M-V": -4.28}, {"member": "β-Si₃N₄(0001) with 6.0 Cl and 6.0 NH per nm²", "note": "0.7 per nm²; Al bonded to the surface's Cl at 2.54 Å; counted from the monomer, though its vapour can be largely dimers; its class is unchecked against measurements", "r²SCAN+rVV10": -0.49, "rev-vdW-DF2": -0.42, "RPBE-D3": -0.38, "HSE06-D3": -0.61, "ωB97M-V": -0.52}, {"member": "β-Si₃N₄(0001) with 6.0 F and 6.0 NH per nm²", "note": "0.7 per nm²; Al bonded to the surface's F at 1.88 Å; counted from the monomer, though its vapour can be largely dimers; its class is unchecked against measurements", "r²SCAN+rVV10": -1.08, "rev-vdW-DF2": -0.89, "RPBE-D3": -0.86, "HSE06-D3": -1.14, "ωB97M-V": -1.09}, {"member": "β-Si₃N₄(0001) with 6.0 Si–H and 6.0 NH per nm²", "note": "0.7 per nm²; Al bonded to the surface's N at 2.03 Å, hydrogen-bonded; counted from the monomer, though its vapour can be largely dimers; its class is unchecked against measurements", "r²SCAN+rVV10": -1.58, "rev-vdW-DF2": -1.46, "RPBE-D3": -1.51, "HSE06-D3": -1.78, "ωB97M-V": -1.66}, {"member": "β-Si₃N₄(0001) with 6.0 NH₂ and 6.0 NH per nm²", "note": "0.7 per nm²; Al bonded to the surface's N at 1.92 Å; counted from the monomer, though its vapour can be largely dimers; its class is unchecked against measurements", "r²SCAN+rVV10": -2.4, "rev-vdW-DF2": -2.18, "RPBE-D3": -2.24, "HSE06-D3": -2.56, "ωB97M-V": -2.38}, {"member": "β-Si₃N₄(0001) with 6.0 OH and 6.0 NH per nm²", "note": "0.7 per nm²; Al bonded to the surface's O at 1.75 Å, hydrogen-bonded, with 1 O–H bond of the slab opened; counted from a metastable form of the clean slab; counted from the monomer, though its vapour can be largely dimers; its class is unchecked against measurements", "r²SCAN+rVV10": -2.22, "rev-vdW-DF2": -1.98, "RPBE-D3": -1.89, "HSE06-D3": -2.3, "ωB97M-V": -2.25}], "agreement": {"margin": 0.05, "all methods": {"on_each_member's_sign": {"agree": 6, "disagree": 0}, "on_each_pair's_order": {"agree": 15, "disagree": 0}}, "rev-vdW-DF2 against r²SCAN+rVV10": {"on_each_member's_sign": {"agree": 6, "disagree": 0}, "on_each_pair's_order": {"agree": 15, "disagree": 0}, "mean_difference": 0.203, "mean_absolute_difference_as_percent_of_the_mean_size": 10.2, "mean_absolute_difference_in_changes_between_members_as_percent_of_their_mean_size": 8.4}, "RPBE-D3 against r²SCAN+rVV10": {"on_each_member's_sign": {"agree": 6, "disagree": 0}, "on_each_pair's_order": {"agree": 15, "disagree": 0}, "mean_difference": 0.245, "mean_absolute_difference_as_percent_of_the_mean_size": 12.3, "mean_absolute_difference_in_changes_between_members_as_percent_of_their_mean_size": 14.1}, "HSE06-D3 against r²SCAN+rVV10": {"on_each_member's_sign": {"agree": 6, "disagree": 0}, "on_each_pair's_order": {"agree": 15, "disagree": 0}, "mean_difference": -0.153, "mean_absolute_difference_as_percent_of_the_mean_size": 7.7, "mean_absolute_difference_in_changes_between_members_as_percent_of_their_mean_size": 6.9}, "ωB97M-V against r²SCAN+rVV10": {"on_each_member's_sign": {"agree": 6, "disagree": 0}, "on_each_pair's_order": {"agree": 15, "disagree": 0}, "mean_difference": -0.0333, "mean_absolute_difference_as_percent_of_the_mean_size": 2.0, "mean_absolute_difference_in_changes_between_members_as_percent_of_their_mean_size": 2.9}}}]}